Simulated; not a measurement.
{"material": "Pm-3n W(111) on P-3m1 Pr₂O₂Se(0001)", "family": "metals on semiconductors and insulators", "design": {"substrate": "Pr2O2Se", "film": "W Pm-3n", "fit": 1}, "method": "One abrupt interface between two stoichiometric slabs in vacuum, at 0 K, with the film strained to the substrate. Indices are on the axes of each space group's standard setting. Each crystal was relaxed beforehand in r²SCAN+rVV10 in VASP. The learned potential PET-MAD ranked its faces and endings, and with D3 chose the arrangement, and but for magnetic metals and some other magnets set the film's thinning and inner displacements and each slab's far face, which DFT holds as they are. r²SCAN+rVV10 in our DFT code (PAW, 480 eV, dipole correction) relaxed up to 6 Å on each side of the interface, and the same atoms of each slab alone, for up to three pairs of endings. The values are those of the pair with the highest work of separation less the cost of its two cuts, which is the potential's less what the bare slabs gain in DFT. Band edges are those of the unstrained bulk crystals in HSE06, plus any spin–orbit shift from r²SCAN in VASP, lined up by the atoms' potentials in each slab's middle, and followed to the interface along any field there.", "check_against_measurements": {"summary": "The barriers were compared with published measurements on 249 pairs, whatever face was measured and with a pair's two barriers related by its measured gap, and were 0.45 eV off for electrons and 0.53 for holes (root mean square), with the largest misses on wide gaps. Their differences between two substrates under one metal beat predicting none, though for electrons only narrowly without the gaps of over 5 eV, but those between two metals on one substrate didn't: they were 0.44 eV off against 0.38, though 70% of those measured at 0.2 eV or more had the right sign. The works were compared with those of 62 pairs, mostly from liquid drops on ceramics or glass and then raised by 28% (the median by which the solid metals' calculated surface energies exceed their liquids' measured surface tensions), and were 0.76 J/m² too high on average, most of all on nitrides, SiC and diamond, and their differences were worse than predicting none (1.04 against 0.54 J/m²). The dipole is unchecked. Where two metals' barriers were calculated to differ by 0.65 eV or more, the measured difference was typically a third of that, so a ranking of metals is the calculation's, and may not hold in real contacts. The 25 electron barriers that were calculated at 0.6 eV or less, with 1.5 eV or more for holes, were 0.5 eV too low on average. About a fifth of the library was added after this comparison: most of its magnets, ordered alloys and semimetals, every crystal of over 24 atoms, and those with Pr, Nd or a noble gas. Eleven electron barriers with those metals, seven of them Cr's, were then 0.77 eV off, or 0.43 without Cr on BN, which was 2.2 eV too low. Three more were stopped unfinished.", "properties": {"electron barrier": {"bar": "missed, with an error in a change of substrate of 0.63 eV, against a bar of 0.40 and 1.31 for predicting no change", "least_change_taken_as_resolved": "0.65 eV"}, "hole barrier": {"bar": "missed, with an error in a change of substrate of 0.80 eV, against a bar of 0.40 and 1.71 for predicting no change", "least_change_taken_as_resolved": "0.8 eV"}}, "failed": {"a barrier's change between two metals on one substrate": "an error of 0.44 eV, against a bar of 0.40 and 0.38 for predicting no change", "work of separation": "an error in a change of 1.04 J/m², against a bar of 0.45 and 0.54 for predicting no change"}}, "known_limit": "Against measurements of liquid metals on crystals with a gap, this method's works of separation did worse than predicting no change. They are those of ideal, clean faces, and can be many times the measured ones, above all on diamond, SiC and nitrides.", "warnings": ["The 4f electrons of Pr are held in the core, as for a trivalent atom, by pslibrary's PAW files with an added f projector that was set by agreement with VASP.", "In real Pr₂O₂Se, 4f levels can lie inside this gap, which may then be narrower, and neither code has them.", "Nothing tests how far the two crystals would react in time, or whether this interface could be grown. Other faces, endings or oxygen contents can give very different values."], "substrate": {"formula": "Pr2O2Se", "space_group": "P-3m1", "lattice_lengths_A": [4.028, 4.028, 7.082], "face": "(0001)", "cells_in_the_ending": 1, "outer_planes_before_relaxing": "O, Pr at 0.6 Å, Se at 2.7 Å", "on_the_relaxed_bare_face": "each element's outermost atom lies at a depth of 0.0 Å for O, 0.6 Å for Pr and 2.6 Å for Se", "hse06_gap_eV": 3.0, "r2scan_rvv10_gap_without_spin_orbit_coupling_eV": 2.47, "spin_orbit_coupling_included": true, "bare_ionisation_energy_eV": 4.86, "bare_electron_affinity_eV": 1.85}, "film": {"formula": "W", "space_group": "Pm-3n", "lattice_lengths_A": [5.037, 5.037, 5.037], "face": "(111)", "cells_in_the_ending": 1, "outer_planes_before_relaxing": "W₃, W at 0.7 Å, W₃ at 1.5 Å, W at 2.2 Å", "note": "The lattice lengths are the unstrained crystal's, and the bare levels the strained film's.", "bare_work_function_eV": 4.55}, "fit": "1 cell of W(111) on 3 of Pr₂O₂Se(0001), with [10-1] along [1-100], in 42.2 Å² and 77 atoms; the film is strained by −2.1% and −2.1% in the plane and +2.0% along its normal", "values": {"electron_barrier_eV": 1.06, "hole_barrier_eV": 1.94, "work_of_separation_J_per_m2": 3.07, "shortest_distance_across_A": 1.99, "interface_dipole_eV": 1.64}, "standard_errors": {}, "definitions": {"electron_barrier_eV": "The substrate's conduction edge less the Fermi level.", "hole_barrier_eV": "The Fermi level less the substrate's valence edge.", "work_of_separation_J_per_m2": "The energy to part the interface into two relaxed slabs, with the film still strained.", "shortest_distance_across_A": "The shortest distance between an atom of the substrate and one of the film.", "interface_dipole_eV": "How far joining raises the film's levels against the substrate's, from where a common vacuum level puts them."}, "search": ["the learned potential PET-MAD, with D3's dispersion, relaxed 32 placings of 2 pairs of endings, and has a work of separation of 2.98 J/m² for this one", "Pr₂O₂Se ends, before relaxing and in one cell of its face, in O, Pr at 0.6 Å, Se at 2.7 Å", "W ends, before relaxing and in one cell of its face, in W₃, W at 0.7 Å, W₃ at 1.5 Å, W at 2.2 Å", "the potential has no spin, and was given La in place of Pr"], "other_endings": ["in the same DFT with W ending in W, W₃ at 0.7 Å, W at 1.5 Å, W₃ at 2.2 Å, which ranks 0.49 J/m² behind: electron barrier 0.84 eV, hole barrier 2.17 eV, dipole +1.77 eV and work of separation 2.59 J/m², with a bare work function of 4.45 eV for W and W–O nearest across (its joined cell's furthest atom, of W, moved 0.42 Å)"], "bonding": "shortest distance across 1.99 Å (W–O, the film's atom first); contacts within 1.17 times their covalent radii and 0.7 Å of both atoms' shortest: W–O 7.1 per nm² at 1.99 Å, W–Pr 9.5 per nm² at 3.28–3.75 Å", "structure": {"cell_A": [[0.0, 6.977, 0.0], [-6.043, -3.489, 0.0], [0.0, 0.0, 46.08]], "symbols": "O Pr Se Pr O O Pr Se Pr O O Pr Se Pr O O Pr Se Pr O O Pr Se Pr O O Pr Se Pr O O Pr Se Pr O O Pr Se Pr O O Pr Se Pr O W W W W W W W W W W W W W W W W W W W W W W W W W W W W W W W W", "substrate_atoms": 45, "positions_from_the_learned_potential_A": [[-4.03, 2.32, 6.9], [-2.02, 1.16, 7.46], [-4.03, 0.0, 9.56], [-4.03, 2.33, 11.65], [-2.01, 1.16, 12.26], [-4.03, 2.33, 14.04], [-2.01, 1.16, 14.65], [-4.03, 0.0, 16.69], [-4.03, 2.33, 18.73], [-2.01, 1.16, 19.35], [-4.03, 2.33, 21.12], [-2.02, 1.17, 21.74], [-3.9, 0.02, 23.86], [-4.03, 2.33, 25.92], [-1.91, 1.25, 26.5], [-0.0, 2.32, 6.9], [-4.03, -2.33, 7.46], [-0.0, 0.0, 9.56], [-0.0, 2.33, 11.65], [-4.03, -2.33, 12.26], [-0.0, 2.33, 14.04], [-4.03, -2.33, 14.65], [0.0, 0.0, 16.69], [-0.0, 2.33, 18.73], [-4.03, -2.33, 19.35], [-0.0, 2.33, 21.12], [-4.03, -2.32, 21.74], [-0.06, 6.86, 23.87], [-6.04, -1.16, 25.51], [-4.15, -2.27, 26.5], [-2.02, 5.81, 6.9], [-0.0, 4.65, 7.46], [-2.02, 3.49, 9.56], [-2.01, 5.81, 11.65], [-0.0, 4.65, 12.26], [-2.01, 5.81, 14.04], [-0.0, 4.65, 14.65], [-2.01, 3.49, 16.69], [-2.01, 5.81, 18.73], [-0.0, 4.65, 19.35], [-2.01, 5.81, 21.12], [-6.04, 1.16, 21.74], [-2.1, 3.6, 23.86], [-2.01, -1.16, 26.31], [-6.03, 1.03, 26.5], [-0.01, 2.34, 39.18], [-0.52, 6.48, 38.65], [-2.19, 4.18, 38.65], [-3.36, -0.17, 38.65], [-4.04, 2.34, 38.02], [-1.47, 1.42, 37.28], [-0.06, 4.06, 37.27], [-4.53, -1.97, 37.28], [-2.02, -1.15, 36.43], [-2.53, 3.19, 35.77], [-4.05, 0.6, 35.76], [-5.53, 3.22, 35.76], [-0.01, 2.34, 35.02], [-3.53, -2.03, 34.28], [-2.03, 0.6, 34.28], [-0.5, 4.95, 34.28], [-4.04, 2.34, 33.55], [-4.53, -0.28, 32.79], [-0.01, 0.58, 32.79], [-1.53, 3.21, 32.79], [-2.02, -1.15, 32.04], [-5.56, 1.49, 31.34], [-4.0, 4.08, 31.34], [-2.54, 1.44, 31.34], [-0.0, 2.33, 30.64], [-0.59, -0.24, 29.78], [-1.94, 4.12, 29.77], [-3.53, -0.37, 29.78], [-4.04, 2.34, 29.18], [-1.62, 1.67, 28.41], [-5.82, 0.58, 28.41], [-4.65, -2.22, 28.41]], "relaxed_positions_A": [[-4.03, 2.32, 6.9], [-2.02, 1.16, 7.46], [-4.03, 0.0, 9.56], [-4.03, 2.33, 11.65], [-2.01, 1.16, 12.26], [-4.03, 2.33, 14.04], [-2.01, 1.16, 14.65], [-4.03, 0.0, 16.69], [-4.03, 2.33, 18.73], [-2.01, 1.16, 19.35], [-4.03, 2.33, 21.12], [-2.01, 1.17, 21.74], [-3.92, 0.02, 23.79], [-4.03, 2.33, 25.82], [-1.92, 1.25, 26.39], [-0.0, 2.32, 6.9], [-4.03, -2.33, 7.46], [-0.0, 0.0, 9.56], [0.0, 2.33, 11.65], [-4.03, -2.33, 12.26], [0.0, 2.33, 14.04], [-4.03, -2.33, 14.65], [0.0, 0.0, 16.69], [0.0, 2.33, 18.73], [-4.03, -2.33, 19.35], [0.0, 2.33, 21.12], [-4.03, -2.33, 21.74], [-0.04, 6.87, 23.79], [-6.04, -1.16, 25.44], [-4.15, -2.29, 26.39], [-2.02, 5.81, 6.9], [-0.0, 4.65, 7.46], [-2.02, 3.49, 9.56], [-2.01, 5.81, 11.65], [0.0, 4.65, 12.26], [-2.01, 5.81, 14.04], [0.0, 4.65, 14.65], [-2.01, 3.49, 16.69], [-2.01, 5.81, 18.73], [0.0, 4.65, 19.35], [-2.01, 5.81, 21.12], [-6.04, 1.16, 21.74], [-2.08, 3.58, 23.79], [-2.02, -1.16, 26.37], [-6.01, 1.04, 26.39], [-0.01, 2.33, 39.1], [-0.52, 6.48, 38.58], [-2.18, 4.18, 38.58], [-3.35, -0.18, 38.57], [-4.03, 2.33, 37.95], [-1.47, 1.42, 37.21], [-0.06, 4.05, 37.2], [-4.52, -1.98, 37.2], [-2.02, -1.16, 36.36], [-2.52, 3.18, 35.69], [-4.04, 0.59, 35.69], [-5.52, 3.21, 35.69], [-0.0, 2.33, 34.94], [-3.53, -2.04, 34.21], [-2.02, 0.59, 34.21], [-0.5, 4.95, 34.21], [-4.03, 2.33, 33.47], [-4.52, -0.28, 32.72], [0.0, 0.57, 32.72], [-1.52, 3.2, 32.72], [-2.01, -1.16, 31.95], [-5.55, 1.48, 31.23], [-4.0, 4.07, 31.23], [-2.53, 1.43, 31.23], [-0.0, 2.33, 30.56], [-0.58, -0.23, 29.71], [-1.92, 4.1, 29.71], [-3.54, -0.38, 29.71], [-4.03, 2.33, 29.1], [-1.59, 1.7, 28.3], [-5.79, 0.53, 28.3], [-4.7, -2.22, 28.3]], "largest_force_eV_per_A": 0.051}, "run_times": ["structure search with the learned potential PET-MAD and D3 (77 atoms): 149 s on 16 vCPUs (AMD EPYC).", "r²SCAN+rVV10 potentials and edges of a bulk crystal in our DFT code (5 atoms): 7 s on 16 vCPUs (AMD EPYC).", "HSE06 band edges of a bulk crystal in our DFT code (5 atoms): 22 s on 16 vCPUs (AMD EPYC).", "r²SCAN+rVV10 relaxation of a slab in our DFT code, 5 runs (32 to 77 atoms): 56 to 784 s each on 16 vCPUs (AMD EPYC, Intel Xeon).", "r²SCAN+rVV10 single point of a slab in our DFT code, 5 runs (32 to 77 atoms): 39 to 315 s each on 16 vCPUs (AMD EPYC, Intel Xeon)."]}